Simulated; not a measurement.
{"series": "B at the Σ5 (310)[001] symmetric tilt boundary of fcc metals", "what_changes": "the host", "about": "These values are gathered from the members' own records, and the series may have further members that aren't given here. A pair of members is compared in the methods that have both. The methods disagree on it if two put it in opposite orders, each by more than any stated margin, and it's otherwise too close to tell if one is within that margin. Signs are counted likewise. A percentage is null where the mean size is within the margin. Agreement between methods doesn't show that they're right.", "quantities": [{"quantity": "segregation energy, in eV: the guest's lowest form at the boundary less its lowest in the bulk, so negative where it's bound", "methods_and_checks": [{"for": ["Ni"], "about": "In our tests on 14 cases in metals, twice the area moved the lowest segregation energy by 0.04 eV on average (6% of the mean size, and at most 0.20 eV), and the change in the work of separation by 0.05 eV on average (5% of the mean size, and at most 0.39 eV). Harder searches on other potentials found a form over 0.05 eV lower, in the bulk or at the boundary, in none of 40 random cases, and on the faces in 1 of 40. This sort missed its lab check, of segregation energies in metals. Differences between guests' enthalpies in one metal were off by 0.43 eV, or 139% of their measured size. The median of three of our higher-energy boundaries stood for a polycrystal. Ours is the lowest site's energy at 0 K, while a measurement is made hot, and averages over many sites."}, {"for": ["Cu", "Rh", "Ir"], "about": "r²SCAN relaxations, from a learned potential's search, with the other methods as single points on those structures, scaled to their own lattices. They're at 0 K, with one guest in a small periodic cell. In our tests on 14 cases in metals, twice the area moved the lowest segregation energy by 0.04 eV on average (6% of the mean size, and at most 0.20 eV), and the change in the work of separation by 0.05 eV on average (5% of the mean size, and at most 0.39 eV). Harder searches on other potentials found a form over 0.05 eV lower, in the bulk or at the boundary, in none of 40 random cases, and on the faces in 1 of 40. This sort missed its lab check, of segregation energies in metals. Differences between guests' enthalpies in one metal were off by 0.43 eV, or 139% of their measured size. The median of three of our higher-energy boundaries stood for a polycrystal. Ours is the lowest site's energy at 0 K, while a measurement is made hot, and averages over many sites."}], "members": [{"member": "Ni"}, {"member": "Cu", "r²SCAN": -1.65, "PBEsol": -1.72, "RPBE": -1.3}, {"member": "Rh", "r²SCAN": -1.08, "PBEsol": -1.28, "RPBE": -0.92}, {"member": "Ir", "r²SCAN": -1.77, "PBEsol": -1.95, "RPBE": -1.6}]}, {"quantity": "change in the ideal work of separation, in eV for each guest, when the boundary is parted into two free faces, with the guest in its lowest form on or just under either face", "methods_and_checks": [{"for": ["Ni"], "about": "In our tests on 14 cases in metals, twice the area moved the lowest segregation energy by 0.04 eV on average (6% of the mean size, and at most 0.20 eV), and the change in the work of separation by 0.05 eV on average (5% of the mean size, and at most 0.39 eV). Harder searches on other potentials found a form over 0.05 eV lower, in the bulk or at the boundary, in none of 40 random cases, and on the faces in 1 of 40. This sort passed its lab check, of the sign of a guest's effect on cohesion in metals. Most of those measurements are loose, and the size of the change is unchecked."}, {"for": ["Cu", "Rh", "Ir"], "about": "r²SCAN relaxations, from a learned potential's search, with the other methods as single points on those structures, scaled to their own lattices. They're at 0 K, with one guest in a small periodic cell. In our tests on 14 cases in metals, twice the area moved the lowest segregation energy by 0.04 eV on average (6% of the mean size, and at most 0.20 eV), and the change in the work of separation by 0.05 eV on average (5% of the mean size, and at most 0.39 eV). Harder searches on other potentials found a form over 0.05 eV lower, in the bulk or at the boundary, in none of 40 random cases, and on the faces in 1 of 40. This sort passed its lab check, of the sign of a guest's effect on cohesion in metals. Most of those measurements are loose, and the size of the change is unchecked."}], "members": [{"member": "Ni"}, {"member": "Cu", "r²SCAN": 0.55, "PBEsol": 0.63, "RPBE": 0.57}, {"member": "Rh", "r²SCAN": -0.03, "PBEsol": 0.14, "RPBE": 0.03}, {"member": "Ir", "r²SCAN": -0.59, "PBEsol": -0.39, "RPBE": -0.44}]}]}